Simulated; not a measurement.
{"property": "nucleation of a metal on a surface: a small cluster, flat against heaped", "metal": "Au", "atoms": 2, "substrate": "bare α-Al₂O₃(0001)", "series": ["Au clusters on bare α-Al₂O₃(0001), by the number of atoms", "Clusters of 2 atoms on bare α-Al₂O₃(0001), by the metal", "Clusters of 2 Au atoms, by the substrate"], "slab": "The slab was cut from the bulk crystal, with 4 Al–O₃–Al layers, of which the lowest is held. Its back is bare and relaxed. Its cell has 140 atoms.", "method": "Plane-wave PAW DFT, with a dipole correction, a 2×2 k-mesh and 0.03 eV of Gaussian smearing, from which the energies are extrapolated to none. r²SCAN+rVV10 (cutoff 570 eV) chose the structures. PBEsol (510 eV) and rev-vdW-DF2 (510 eV) relaxed those again wherever they give a value, with no wider search. All are on r²SCAN+rVV10's lattice. HSE06+D3(BJ) (510 eV) gives single points on r²SCAN+rVV10's structures. In the DFT code each final energy had a search for lower electronic states with collinear spins, which doesn't try every magnetic order. There is no spin–orbit, zero-point or thermal term, and no vibrations were calculated. The free atom is in each method's lowest state, which needn't be the real atom's.", "search": "The learned potentials PET-MAD-S v1.6.0 and PET-OMat-S v1.0.0 (with D3) and a third one relaxed 350 random, grown and altered starts, and any that split or came within 4.3 Å of its periodic image was dropped. r²SCAN+rVV10 at 450 eV on a 1×1 k-mesh shifted off Γ began to relax 14 of their low structures, and went on with 8, of which 3 had the full settings. A potential also chose some of the relaxations' steps, but every structure here ends on DFT's own forces (at most 0.06 eV/Å, or 0.08 in the other relaxed methods).", "definitions": "A cluster is heaped if an atom sits on top of others, or stands over 1.2 Å above one and clearly further from the slab, so an upright one counts. Any other is called flat, and can be tilted, puckered or even three-dimensional. Either may be a saddle. One under which a bond of the slab has parted counts apart, as reacted. Reactions, alloying and defects weren't searched for. But for their difference, the energies are of the lower of flat and heaped, and a positive binding is a gain.", "known_errors": "This method missed our own marks against measurements. In r²SCAN+rVV10, dimers' binding on metals had a median error of 47% (0.09 eV; always guessing the measured median gives 34%), too strong in 6 of 14, with the right sign in 10 of 11 changes over 0.1 eV. Lone atoms' binding, nearly all on metals, had a median error of 26% (0.53 eV; always guessing the measured median gives 15%), too strong in 21 of 26, with the right sign in 48 of 62 changes over 0.1 eV. Whether the flat cluster of six is the lower gave the observed wetting in 50 of 59 pairs, and wrongly said 'wets' in 9 and 'does not wet' in 0, while guessing that metals alone are wetted gets 50. No nitride, silica or passivated face was among these. A search of twice the effort from another seed, on 25 random pairs of this sort, ended over 0.1 eV lower for 8 of 129 structures and as much higher for 1 (by at most 1.2 eV, or 11% of that one's binding against free atoms). It found 6 forms that the first hadn't, and missed 3. With a denser mesh (and a metal one layer thicker) or a wider sheet, the binding per atom of 12 clusters of four against free atoms moved by at most 0.09 eV (2%). Heaped less flat moved by at most 0.11 eV (10% of its mean size), but for one case whose new search missed the lowest heap, by 2.0 eV.", "note": "Its flat form's atoms differ in height by 1.1 Å, so that form isn't a level layer.", "energies_eV": {"heaped less flat, for the whole cluster (positive if flat is lower)": {"r²SCAN+rVV10": 0.36, "PBEsol": 0.35, "rev-vdW-DF2": 0.26, "HSE06+D3(BJ)": 0.51}, "binding per atom, against lone adatoms": {"r²SCAN+rVV10": 1.07, "PBEsol": 1.22, "rev-vdW-DF2": 1.05, "HSE06+D3(BJ)": 1.18}, "binding of the last atom, against a lone adatom": {"r²SCAN+rVV10": 2.14, "PBEsol": 2.45, "rev-vdW-DF2": 2.11, "HSE06+D3(BJ)": 2.35}, "energy per atom over the bulk metal": {"r²SCAN+rVV10": 1.52, "PBEsol": 1.5, "rev-vdW-DF2": 1.3}, "binding per atom, against free atoms": {"r²SCAN+rVV10": 2.3, "PBEsol": 2.23, "rev-vdW-DF2": 2.07, "HSE06+D3(BJ)": 2.14}}, "agreement_on_the_sign": {"heaped less flat, for the whole cluster (positive if flat is lower)": "all 4 methods agree", "binding per atom, against lone adatoms": "all 4 methods agree"}, "structures_in_r²SCAN+rVV10": {"surface_cell_ang": [[12.58, 0.0], [-6.29, 10.89]], "flat": {"shape": "a line", "raised_atoms": 0, "distances_between_neighbours_ang": [2.53], "each_atom's_nearest_in_the_slab_ang": ["Al 2.56", "O 2.15"], "heights_over_the_clean_slab's_highest_atom_but_H_ang": [2.99, 1.84], "largest_move_of_a_slab_atom_but_H_ang": 0.59, "bader_charge_e": -0.16, "atoms'_Hirshfeld_moments_muB": [0.0, 0.0], "moment_of_the_cell_muB": 0.0, "highest_filled_and_lowest_empty_level_on_the_mesh_from_the_vacuum_eV": [-6.14, -3.19], "binding_within_the_cluster_lifted_off_and_frozen_eV": 2.45, "binding_of_that_frozen_cluster_to_the_slab_eV": 2.14, "distance_to_its_periodic_image_ang": 10.5, "atoms_from_its_middle_ang": ["Au -0.84 -0.75 0.57", "Au 0.84 0.75 -0.57"], "nearest_slab_atoms_ang": ["O 1.56 1.24 -2.54", "Al -0.78 -0.83 -1.98", "O -1.04 0.77 -2.62", "O 0.74 -1.41 -2.60", "Al 1.89 -0.34 -3.41", "O -0.10 3.23 -2.55", "Al 0.08 1.74 -3.72"]}, "heaped": {"shape": "a line", "raised_atoms": 1, "distances_between_neighbours_ang": [2.47], "each_atom's_nearest_in_the_slab_ang": ["Al 4.42", "O 2.17, Al 2.47"], "heights_over_the_clean_slab's_highest_atom_but_H_ang": [4.43, 1.99], "largest_move_of_a_slab_atom_but_H_ang": 0.28, "bader_charge_e": -0.18, "atoms'_Hirshfeld_moments_muB": [0.0, 0.0], "moment_of_the_cell_muB": 0.0, "highest_filled_and_lowest_empty_level_on_the_mesh_from_the_vacuum_eV": [-6.11, -3.08], "binding_within_the_cluster_lifted_off_and_frozen_eV": 2.47, "binding_of_that_frozen_cluster_to_the_slab_eV": 1.76, "distance_to_its_periodic_image_ang": 12.5, "atoms_from_its_middle_ang": ["Au -0.18 -0.02 1.22", "Au 0.18 0.02 -1.22"], "nearest_slab_atoms_ang": ["O 0.18 0.22 -3.38", "Al -1.41 0.82 -2.94", "O -0.73 -2.20 -3.36", "O 1.82 -1.81 -3.36"]}}, "states_in_HSE06+D3(BJ)": {"flat": {"moment_of_the_cell_muB": 0.0, "highest_filled_and_lowest_empty_level_on_the_mesh_from_the_vacuum_eV": [-6.58, -2.75]}, "heaped": {"moment_of_the_cell_muB": 0.0, "highest_filled_and_lowest_empty_level_on_the_mesh_from_the_vacuum_eV": [-6.45, -2.7]}, "clean slab": {"band_edges_from_the_vacuum_on_a_3x3_mesh_through_Gamma_eV": [-7.36, -1.19]}, "D3's_part_of_heaped_less_flat_which_can_jump_with_coordination_eV": 0.23}, "lone_adatom": {"binding_against_the_free_atom_eV": {"r²SCAN+rVV10": 1.23, "PBEsol": 1.01, "rev-vdW-DF2": 1.02, "HSE06+D3(BJ)": 0.96}, "in_r²SCAN+rVV10": {"each_atom's_nearest_in_the_slab_ang": ["O 2.29, Al 2.46"], "heights_over_the_clean_slab's_highest_atom_but_H_ang": [2.09], "largest_move_of_a_slab_atom_but_H_ang": 0.3, "bader_charge_e": -0.19, "atoms'_Hirshfeld_moments_muB": [0.7], "moment_of_the_cell_muB": 1.0, "highest_filled_and_lowest_empty_level_on_the_mesh_from_the_vacuum_eV": [-5.76, -4.33]}}, "free_atom's_unpaired_electrons": {"r²SCAN+rVV10": 1.0, "PBEsol": 1.0, "rev-vdW-DF2": 1.0, "HSE06+D3(BJ)": 1.0}, "bulk_metal_cohesive_energy_eV": {"r²SCAN+rVV10": 3.82, "PBEsol": 3.73, "rev-vdW-DF2": 3.37}, "clean_slab_in_r²SCAN+rVV10": {"band_edges_from_the_vacuum_on_a_3x3_mesh_through_Gamma_eV": [-6.64, -1.28]}, "run_times": ["relaxations with a learned potential, and not DFT, 5 runs (141 to 142 atoms): 1 to 19 s each on one shared H100.", "search for a cluster's structures on the learned potential PET-MAD-S v1.6.0, 2 runs (141 to 142 atoms): 175 to 466 s each on 8 vCPUs (Intel Xeon).", "search for a cluster's structures on the learned potential PET-OMat-S v1.0.0, 2 runs (141 to 142 atoms): 167 to 337 s each on 8 vCPUs (Intel Xeon).", "r²SCAN+rVV10 points of a first look at a cluster, in the DFT code, 7 runs (141 to 142 atoms): 88 to 485 s each on 8 vCPUs (AMD EPYC, AMD EPYC 9755, Intel Xeon).", "r²SCAN+rVV10 points of a first look at a cluster (first steps chosen on PET-OMat-S v1.0.0, corrected to them), in the DFT code, 9 runs (141 to 142 atoms): 104 to 365 s each on 8 vCPUs (AMD EPYC, AMD EPYC 9755, Intel Xeon).", "r²SCAN+rVV10 points of a first look at a cluster (first steps chosen on PET-MAD-S v1.6.0, corrected to them), in the DFT code, 2 runs (141 to 142 atoms): 120 to 154 s each on 8 vCPUs (AMD EPYC).", "r²SCAN+rVV10 points that relax a cluster (first steps chosen on PET-OMat-S v1.0.0, corrected to them), in the DFT code, 5 runs (142 atoms): 43 to 211 s each on 8 vCPUs (AMD EPYC, AMD EPYC 9755, Intel Xeon).", "r²SCAN+rVV10 points that relax a cluster, in the DFT code, 4 runs (141 to 142 atoms): 34 to 89 s each on 8 vCPUs (AMD EPYC, Intel Xeon).", "r²SCAN+rVV10 points that relax a cluster, with the search for lower states (first steps chosen on PET-OMat-S v1.0.0, corrected to them), in the DFT code, 2 runs (142 atoms): 312 to 613 s each on 16 vCPUs (AMD EPYC, Intel Xeon).", "r²SCAN+rVV10 points that relax a cluster, with the search for lower states (first steps chosen on PET-MAD-S v1.6.0, corrected to them), in the DFT code (142 atoms): 299 s on 16 vCPUs (AMD EPYC).", "PBEsol points that relax a cluster, with the search for lower states (first steps chosen on PET-OMat-S v1.0.0, corrected to them), in the DFT code (142 atoms): 168 s on 16 vCPUs (Intel Xeon).", "rev-vdW-DF2 points that relax a cluster, with the search for lower states (first steps chosen on PET-OMat-S v1.0.0, corrected to them), in the DFT code (142 atoms): 146 s on 16 vCPUs (AMD EPYC).", "HSE06+D3(BJ) single point of a cluster on its slab, with the search for lower states, in the DFT code, 3 runs (141 to 142 atoms): 1,075 to 4,875 s each on 32 vCPUs (AMD EPYC, Intel Xeon).", "r²SCAN+rVV10 single points of a cluster lifted off its slab, with the search for lower states, in the DFT code, 2 runs (2 atoms): 64 to 120 s each on 8 vCPUs (AMD EPYC 9755).", "PBEsol points that relax a cluster, with the search for lower states (first steps chosen on PET-MAD-S v1.6.0, corrected to them), in the DFT code (142 atoms): 138 s on 16 vCPUs (AMD EPYC).", "rev-vdW-DF2 points that relax a cluster, with the search for lower states (first steps chosen on PET-MAD-S v1.6.0, corrected to them), in the DFT code (142 atoms): 228 s on 16 vCPUs (Intel Xeon).", "r²SCAN+rVV10 relaxation of a clean slab (140 atoms): 141 s on 16 vCPUs (AMD EPYC).", "test of whether clusters break a slab's bonds, on the learned potential PET-MAD-S v1.6.0 (144 atoms): 262 s on 4 vCPUs (AMD EPYC).", "test of whether clusters break a slab's bonds, on the learned potential PET-OMat-S v1.0.0 (144 atoms): 371 s on 4 vCPUs (AMD EPYC).", "drawing of a cluster's random starts, 14 runs (141 to 146 atoms): 2 to 3 s each on 4 vCPUs (AMD EPYC, Intel Xeon).", "r²SCAN+rVV10 points that relax a cluster, with the search for lower states, in the DFT code (141 atoms): 1,240 s on 16 vCPUs (Intel Xeon Platinum 8488C).", "PBEsol relaxation of a clean slab, 2 runs (140 atoms): 16 to 102 s each on 16 vCPUs (AMD EPYC).", "PBEsol points that relax a cluster, with the search for lower states, in the DFT code (141 atoms): 216 s on 16 vCPUs (AMD EPYC).", "rev-vdW-DF2 relaxation of a clean slab, 2 runs (140 atoms): 31 to 101 s each on 16 vCPUs (AMD EPYC).", "rev-vdW-DF2 points that relax a cluster, with the search for lower states, in the DFT code (141 atoms): 392 s on 16 vCPUs (Intel Xeon).", "r²SCAN+rVV10 single point of a clean slab, with the search for lower states, in the DFT code (140 atoms): 116 s on 16 vCPUs (AMD EPYC).", "r²SCAN+rVV10 states of a free atom in the DFT code (1 atoms): 41 s on 8 vCPUs (AMD EPYC).", "r²SCAN+rVV10 relaxation of a bulk metal in the DFT code (1 atoms): 11 s on 8 vCPUs (AMD EPYC).", "r²SCAN+rVV10 single point of a clean slab, for its band edges, in the DFT code (140 atoms): 9 s on one H200.", "PBEsol single point of a clean slab, with the search for lower states, in the DFT code (140 atoms): 68 s on 16 vCPUs (AMD EPYC).", "PBEsol states of a free atom in the DFT code (1 atoms): 11 s on 8 vCPUs (AMD EPYC).", "PBEsol relaxation of a bulk metal in the DFT code (1 atoms): 8 s on 8 vCPUs (AMD EPYC).", "rev-vdW-DF2 single point of a clean slab, with the search for lower states, in the DFT code (140 atoms): 81 s on 16 vCPUs (AMD EPYC).", "rev-vdW-DF2 states of a free atom in the DFT code (1 atoms): 26 s on 8 vCPUs (AMD EPYC).", "rev-vdW-DF2 relaxation of a bulk metal in the DFT code (1 atoms): 9 s on 8 vCPUs (AMD EPYC).", "HSE06+D3(BJ) single point of a clean slab, with the search for lower states, in the DFT code (140 atoms): 42 s on one H200.", "HSE06+D3(BJ) states of a free atom in the DFT code (1 atoms): 36 s on 8 vCPUs (AMD EPYC).", "HSE06+D3(BJ) single point of a clean slab, for its band edges, in the DFT code (140 atoms): 13 s on one H200."]}